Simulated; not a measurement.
{"material": "amorphous Si₇₇Mg₁₃Al₁₀ oxide", "family": "silicate, aluminate and oxynitride glasses", "design": {"Al": 10, "Mg": 13, "Sr": 0, "La": 0, "Y": 0, "Sc": 0, "Ta": 0, "Ti": 0, "nitrogen": 0}, "nominal_atomic_percent": {"Si": 27.3, "Mg": 4.61, "Al": 3.55, "O": 64.54}, "method": "One small cell of this glass, which a learned potential quenched from the melt. r²SCAN in the DFT code relaxed the atoms without spin, in a cell whose volume the potential had set, and HSE06 was run on the result. A gap lies between a cell's highest filled and lowest empty levels at Γ, so tail and defect states count. The formation energy is from the elements' crystals and O₂ and N₂ molecules, with no correction. The quench is many orders of magnitude faster than any real melt's, and the glass has no hydrogen or pores, so a deposited film may be denser or lighter. This composition may crystallise or unmix when it is really melted.", "check_against_measurements": "None of these values has been checked against measurements.", "atoms_in_the_cell": {"Al": 2, "Mg": 4, "O": 51, "Si": 22}, "shows_crystalline_order": false, "formation_energy_ev_per_atom": -2.943, "r2scan_gap_ev": 4.89, "hse06_gap_ev": 5.984, "relaxation": {"converged": true, "steps": 10, "energy_change_ev": -0.083, "largest_force_left_ev_per_angstrom": 0.046}, "structure_from_the_learned_potential": {"cubic_cell_side_angstrom": 10.49, "positions_angstrom": {"Al": [[4.721, 8.615, 1.842], [2.356, 0.1, 2.963]], "Mg": [[5.006, 1.314, 0.108], [5.732, 6.022, 4.851], [8.488, 5.783, 3.812], [10.363, 7.109, 1.982]], "O": [[7.944, 4.669, 9.753], [9.196, 6.985, 10.386], [2.439, 0.415, 4.663], [6.899, 3.438, 7.67], [0.199, 8.661, 8.847], [4.816, 3.158, 2.966], [6.363, 2.502, 10.14], [2.174, 8.347, 5.188], [8.635, 10.0, 1.993], [7.635, 9.549, 4.363], [1.484, 10.109, 7.022], [10.235, 5.252, 2.786], [9.757, 5.926, 5.863], [8.682, 0.815, 5.885], [2.517, 9.787, 9.392], [1.194, 4.458, 4.818], [4.482, 7.081, 1.08], [0.434, 6.024, 8.798], [0.358, 3.425, 9.846], [4.865, 5.289, 9.63], [5.377, 3.896, 5.542], [8.983, 8.557, 6.381], [8.704, 7.543, 2.932], [0.743, 10.313, 2.404], [4.252, 6.921, 4.236], [9.276, 3.391, 5.323], [6.321, 8.739, 2.376], [2.303, 4.056, 2.447], [6.761, 4.839, 3.591], [1.121, 7.424, 0.575], [9.516, 1.547, 3.466], [3.241, 8.931, 2.849], [8.231, 6.589, 7.977], [4.553, 9.859, 0.547], [7.105, 2.285, 4.261], [2.472, 4.556, 9.065], [3.116, 1.421, 2.093], [0.446, 0.839, 9.077], [0.505, 3.972, 7.28], [6.702, 9.787, 6.84], [4.355, 3.214, 8.121], [8.728, 2.217, 9.059], [4.442, 7.919, 9.1], [4.935, 0.072, 8.692], [7.401, 6.659, 5.441], [4.049, 9.717, 6.419], [9.884, 1.548, 0.895], [3.836, 3.122, 0.388], [1.803, 6.601, 3.261], [6.686, 7.002, 10.067], [5.378, 1.515, 6.502]], "Si": [[3.91, 4.027, 9.464], [8.032, 9.795, 5.888], [0.911, 4.49, 8.767], [2.521, 9.817, 5.823], [8.0, 6.264, 9.537], [6.03, 3.479, 4.01], [4.062, 9.426, 9.534], [9.843, 0.583, 2.193], [10.433, 4.414, 5.85], [8.651, 1.99, 4.743], [1.269, 5.025, 3.29], [3.463, 2.984, 2.051], [2.897, 7.641, 3.915], [5.502, 3.045, 6.979], [10.1, 1.979, 9.857], [1.123, 9.963, 8.582], [7.812, 8.897, 2.892], [7.445, 3.198, 9.221], [8.582, 6.963, 6.464], [5.284, 0.018, 7.067], [0.227, 7.315, 9.768], [5.091, 6.793, 10.132]]}}, "structure_relaxed_by_dft": {"cubic_cell_side_angstrom": 10.49, "positions_angstrom": {"Al": [[4.71, 8.609, 1.854], [2.307, 0.078, 2.986]], "Mg": [[5.091, 1.276, 0.033], [5.756, 5.999, 4.871], [8.444, 5.81, 3.648], [0.027, 7.236, 2.131]], "O": [[7.963, 4.704, 9.718], [9.151, 7.055, 10.305], [2.43, 0.422, 4.676], [6.913, 3.447, 7.658], [0.24, 8.642, 8.835], [4.804, 3.092, 2.97], [6.355, 2.569, 10.13], [2.176, 8.351, 5.205], [8.586, 10.061, 1.949], [7.661, 9.586, 4.335], [1.451, 10.13, 7.01], [10.259, 5.296, 2.781], [9.812, 5.933, 5.888], [8.646, 0.818, 5.925], [2.528, 9.835, 9.365], [1.205, 4.443, 4.817], [4.488, 7.071, 1.105], [0.431, 6.01, 8.842], [0.374, 3.413, 9.859], [4.862, 5.262, 9.667], [5.378, 3.878, 5.541], [8.991, 8.552, 6.346], [8.738, 7.607, 2.875], [0.69, 10.222, 2.452], [4.275, 6.92, 4.277], [9.29, 3.384, 5.343], [6.311, 8.749, 2.38], [2.325, 4.075, 2.462], [6.716, 4.824, 3.551], [1.094, 7.454, 0.587], [9.533, 1.522, 3.506], [3.246, 8.928, 2.882], [8.149, 6.577, 7.894], [4.537, 9.856, 0.545], [7.118, 2.287, 4.263], [2.482, 4.554, 9.077], [3.017, 1.417, 2.114], [0.415, 0.824, 9.09], [0.522, 3.958, 7.295], [6.685, 9.718, 6.8], [4.365, 3.194, 8.131], [8.715, 2.218, 9.104], [4.369, 7.891, 9.129], [4.986, 0.028, 8.707], [7.464, 6.647, 5.327], [4.025, 9.724, 6.447], [9.934, 1.562, 0.931], [3.827, 3.068, 0.386], [1.813, 6.617, 3.289], [6.648, 7.026, 10.016], [5.417, 1.492, 6.529]], "Si": [[3.91, 3.998, 9.479], [8.032, 9.787, 5.869], [0.914, 4.484, 8.78], [2.504, 9.825, 5.834], [7.981, 6.306, 9.477], [6.025, 3.456, 3.996], [4.049, 9.412, 9.534], [9.829, 0.578, 2.209], [10.448, 4.419, 5.862], [8.657, 1.984, 4.773], [1.272, 5.031, 3.3], [3.44, 2.959, 2.051], [2.924, 7.634, 3.958], [5.512, 3.035, 6.982], [10.102, 1.98, 9.878], [1.115, 9.966, 8.576], [7.814, 8.938, 2.857], [7.455, 3.233, 9.213], [8.602, 6.954, 6.402], [5.295, 10.478, 7.073], [0.204, 7.319, 9.792], [5.065, 6.783, 10.146]]}}, "run_times": ["a learned potential's quench at 7 K/ps in LAMMPS, 4 melts to a run, 4 runs (398 to 400 atoms): 3,305 to 3,968 s each on 4 vCPUs (AMD EPYC, Intel Xeon).", "a learned potential's quench of 6 small cells in LAMMPS (79 atoms): 277 s on 4 vCPUs (AMD EPYC).", "r²SCAN relaxation, 6 runs (79 atoms): 22 to 56 s each on 16 vCPUs (AMD EPYC, Intel Xeon).", "r²SCAN single point, 6 runs (79 atoms): 6 to 20 s each on 16 vCPUs (AMD EPYC, Intel Xeon).", "HSE06 single point, 6 runs (79 atoms): 12 to 23 s each on 16 vCPUs (AMD EPYC, Intel Xeon)."]}